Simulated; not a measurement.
{"reaction": "Ru(CO)3 + CH3OH → RuH(CH3O)(CO)3", "what": "Oxidative addition in the gas: the metal inserts into the O–H bond of CH3OH.", "about": "One reaction of two uncharged molecules in the gas. The first is a precursor for atomic layer or chemical vapour deposition, a fragment of one or the product of its earlier exchanges, and the other a co-reactant, etchant, by-product or radical that it may meet. Such reactions run where doses overlap, and are only analogues of those on a surface. The reaction was listed by rule, so the same pair may react faster in another way, and its molecules may never have been made. Each is taken as a monomer, though some, such as BH3 and many of Al's, dimerise. Formulas show which atoms are joined, and no multiple bonds.", "method": {"program": "PySCF 2.15.1, in Gaussian basis sets with density fitting. Elements beyond Kr have scalar-relativistic core potentials, and lighter ones no relativity.", "search": "The learned potential OrbMol-v2 searched each molecule's shapes, conformers and spins. It sought the path from random guesses with the bonds half made, and by drawing the free molecules together, and followed each saddle down on both sides. Isomers of one complex are taken to interconvert freely.", "structures": "The lowest few forms of each molecule and the lowest path's saddles were relaxed in ωB97X-D3(BJ), in def2-TZVP with def2-SVP on C and H. So were that path's intermediates, and the reactants' complex and the deepest one where the potential binds them by over 34 kJ/mol, in one whole spin. That functional also gave the harmonic vibrations (by finite differences), the dipoles, the Mayer bond orders and the Hirshfeld charges, whose free atoms are spherical, spin-restricted Hartree–Fock ones.", "energies": "Single points on those structures in def2-TZVPD, with no counterpoise correction. ωB97M-V is the main method, and each molecule has the spin that is lowest in it. Open shells are unrestricted, and so is a singlet saddle, pair's complex or molecule with a partly filled d shell, where ωB97X-D3(BJ) finds that lower. Those states were tested for stability only in that functional, from which the others start. The d⁰ molecules of Cr, Ru and Os were tested too, unless a doubt says otherwise, but are taken as open shells only where all four functionals prefer that by 8 kJ/mol or more, since exact exchange favours it. Other singlet molecules are restricted and untested. r²SCAN has no exact exchange, and usually puts barriers too low. Spin–orbit coupling is left out, but for the levels of free O, OH and halogen atoms, which are from separate first-order PBE0 runs in our DFT code.", "CCSD(T)": "On restricted Hartree–Fock orbitals with a frozen core, in def2-TZVPP, plus MP2's change on going to def2-QZVPP. It isn't extrapolated to a complete basis. Transition metals' outer s and p shells, and the d shells of Ga to Br and In to I, are correlated in these valence bases with no counterpoise correction, which overbinds their saddles and complexes (by up to 26 kJ/mol, or 39%, in a few tests in MP2).", "thermal_terms": "Ideal gases at 1 bar, of rigid rotors with unscaled harmonic vibrations, each in one conformer. The entropy of modes under about 100 cm⁻¹ is damped by Grimme's formula. All the methods share these terms.", "rates": "Transition-state theory from the free reactants over each saddle, with Eckart's tunnelling. That is in series with their meeting, as hard spheres 5 Å across, and with the products' parting, by detailed balance with such a meeting (or for a single product, with its falling apart at kT/h). They're forward rates, in the limit of high pressure, with any complex in a steady state. An error of 10 kJ/mol changes one eightfold at 300 °C. The shared entropies' error can be tenfold too, and isn't in the spread."}, "known_errors": ["Against measurements on small molecules, ωB97M-V missed three of our five marks. Its reaction enthalpies are off by 7 kJ/mol on average (8%) in 27 cases with no transition metal, which passed, and by 20 (24%) in 14 with one, which missed. Its 16 rates of abstraction are off threefold on average, which passed. Its 12 other rates are off twentyfold, and their changes between like cases by 106%, which missed. The worst are its only two of transition metals: Ti(NMe2)4 with NH3 is ten million times too slow, for no known reason, and Fe(CO)4 with H2, which changes spin, 20,000 times too fast. Its 20 activation energies are off by 7 kJ/mol (42%), which missed. In that order CCSD(T), which lacks that Ti case, is off by 6%, 16%, elevenfold, eightfold and 21%. Four more cases have no calculated rate. Nearly all the rates are of silanes and germanes, and none is of Mo, W, Ru, Rh or Ir, nor of an exchange between centres, a silylation, an addition to an oxo or a transfer of O.", "In 47 random cases with a rate, most of them small, a separate search from other random starts gave one over ten times higher in 1 (2%), by 300,000 times, and over ten times lower in 2.", "DFT refines only the potential's lowest saddle for a stage, unless that fails. "], "molecules": {"Ru(CO)3": {"spin": "singlet", "other_spins_over_it_kJ_mol": {"triplet": {"ωB97M-V": 24.8, "PW6B95-D3(BJ)": 34.9, "PBE0-D3(BJ)": 30.8, "r²SCAN-D4": 33.9}}, "charges_e": ["Ru +0.20"], "dipole_D": 2.7, "symmetry_number": 1}, "CH3OH": {"spin": "singlet", "reacting_bonds": ["O–H 0.96 Å, order 0.98"], "charges_e": ["O -0.26"], "dipole_D": 1.78, "symmetry_number": 1}, "RuH(CH3O)(CO)3": {"spin": "singlet", "reacting_bonds": ["Ru–O 1.95 Å, order 0.73", "Ru–H 1.56 Å, order 0.91"], "charges_e": ["Ru +0.30"], "dipole_D": 0.65, "symmetry_number": 1}}, "the_parted_bond_in_the_product": "O–H 2.97 Å, order 0.00", "reaction_enthalpy_at_298_K_kJ_mol": {"ωB97M-V": -127.9, "PW6B95-D3(BJ)": -110.5, "PBE0-D3(BJ)": -113.6, "r²SCAN-D4": -134.6, "CCSD(T)": -125.5, "range": "24.1 kJ/mol, 20% of their mean size", "signs": "agree"}, "of_which_zero_point_kJ_mol": -0.9, "reaction_entropy_at_298_K_J_mol_K": -164.6, "ωB97M-V_reaction_free_energy_at_1_bar_kJ_mol": {"100 °C": -65.9, "200 °C": -48.8, "300 °C": -31.7, "400 °C": -14.8}, "paths": [{"whole_spin": "singlet", "tries": 280, "path": "The lowest found. A lower one may exist.", "stages": [{"saddle_between": "the reactants' complex and the product, by descents in DFT", "imaginary_mode_cm-1": "1286i", "enthalpy_over_the_free_reactants_at_298_K_kJ_mol": {"ωB97M-V": -13.7, "PW6B95-D3(BJ)": -7.9, "PBE0-D3(BJ)": -12.7, "r²SCAN-D4": -34.2, "CCSD(T)": -23.1, "range": "26.3 kJ/mol, 144% of their mean size", "signs": "agree"}, "of_which_zero_point_kJ_mol": -5.6, "entropy_at_298_K_J_mol_K": -167.4, "parting": ["O–H 1.41 Å, order 0.33"], "forming": ["Ru–O 2.07 Å, order 0.44", "Ru–H 1.62 Å, order 0.63"], "charge_on_the_first_reactants_atoms_e": 0.16, "structure_Å": "Ru 0.00 0.00 0.00; C 1.28 -0.84 -1.24; O 2.02 -1.37 -1.91; C -1.22 0.58 1.40; O -1.89 0.88 2.27; C 1.41 0.34 1.18; O 2.26 0.48 1.95; C -2.84 -0.83 -0.79; H -3.06 -1.21 0.23; H -3.42 -1.44 -1.50; H -3.18 0.21 -0.85; O -1.46 -0.95 -1.11; H -0.73 -1.45 -0.01"}], "lowest_complexes_found": [{"what": "the reactants' complex", "enthalpy_over_the_free_reactants_at_298_K_kJ_mol": {"ωB97M-V": -105.0, "PW6B95-D3(BJ)": -101.1, "PBE0-D3(BJ)": -105.4, "r²SCAN-D4": -115.1, "range": "14.0 kJ/mol, 13% of their mean size", "signs": "agree"}, "entropy_at_298_K_J_mol_K": -157.9, "parting": ["O–H 0.96 Å, order 0.95"], "forming": ["Ru–O 2.19 Å, order 0.21", "Ru–H 2.71 Å, order 0.00"], "charge_on_the_first_reactants_atoms_e": -0.22}]}], "rates": {"°C": [100, 200, 300, 400], "log10_rate_constant_cm3_per_molecule_and_s": {"ωB97M-V": [-13.3, -13.5, -13.7, -13.7], "PW6B95-D3(BJ)": [-14.1, -14.2, -14.2, -14.2], "PBE0-D3(BJ)": [-13.4, -13.7, -13.8, -13.8], "r²SCAN-D4": [-10.5, -11.3, -11.8, -12.1], "CCSD(T)": [-12.0, -12.5, -12.8, -13.0], "range": [3.6, 2.9, 2.4, 2.1]}, "ωB97M-V_log10_chance_per_collision": [-3.9, -4.2, -4.4, -4.5], "ωB97M-V_limited_at_300_°C_by": "a saddle", "ωB97M-V_tunnelling_factor_at_the_highest_saddle": [1.0, 1.0, 1.0, 1.0]}, "doubts": ["A single product has to lose its energy in collisions, so at a reactor's low pressure the rate can be far lower, or the product may fall apart in another way.", "Some of these results are doubtful; see the notes after them."], "notes_on_the_results": {"doubts": ["Its highest saddle lies below the free reactants in electronic energy, where transition-state theory overstates the rate. No barrier was sought on the way into the complex before it."]}, "run_times": ["search over shapes, conformers and spins, with the learned potential OrbMol-v2, 3 runs (6 to 13 atoms): 12 to 46 s each on 4 vCPUs (AMD EPYC, Intel Xeon).", "ωB97X-D3(BJ) relaxations and vibrations, and single points in four functionals, in PySCF (7 atoms): 2,495 s on 16 vCPUs (Intel Xeon).", "ωB97X-D3(BJ) relaxations and vibrations, and single points in four functionals, in PySCF (6 atoms): 31 s on 4 vCPUs (AMD EPYC).", "ωB97X-D3(BJ) relaxations and vibrations, and single points in four functionals, in PySCF (13 atoms): 1,439 s on 8 vCPUs (Intel Xeon).", "search for a reaction's path, with the learned potential OrbMol-v2, 3 runs (13 atoms): 222 to 507 s each on 16 vCPUs (AMD EPYC).", "ωB97X-D3(BJ) saddle search and vibrations, and single points in four functionals, in PySCF (13 atoms): 1,597 s on 8 vCPUs (AMD EPYC).", "ωB97X-D3(BJ) relaxation of a complex, its vibrations, and single points in four functionals, in PySCF (13 atoms): 895 s on 8 vCPUs (AMD EPYC).", "CCSD(T) in a triple-zeta basis, and MP2 in that and a quadruple-zeta one, in PySCF, 2 runs (13 atoms): 2,077 to 3,077 s each on 32 vCPUs (AMD EPYC).", "CCSD(T) in a triple-zeta basis, and MP2 in that and a quadruple-zeta one, in PySCF (7 atoms): 1,041 s on 8 vCPUs (AMD EPYC).", "CCSD(T) in a triple-zeta basis, and MP2 in that and a quadruple-zeta one, in PySCF (6 atoms): 21 s on 4 vCPUs (AMD EPYC)."]}